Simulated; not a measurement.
{"material": "P6₃/mmc Tl(0001) on R3m MoS₂(0001)", "family": "metals on semiconductors and insulators", "design": {"substrate": "MoS2 R3m", "film": "Tl", "fit": 1}, "method": "One abrupt interface between two stoichiometric slabs in vacuum, at 0 K, with the film strained to the substrate. Indices are on the axes of each space group's standard setting. Each crystal was relaxed beforehand in r²SCAN+rVV10 in VASP. The learned potential PET-MAD ranked its faces and endings, and with D3 chose the arrangement, and but for magnetic metals and some other magnets set the film's thinning and inner displacements and each slab's far face, which DFT holds as they are. r²SCAN+rVV10 in our DFT code (PAW, 480 eV, dipole correction) relaxed up to 6 Å on each side of the interface, and the same atoms of each slab alone, for up to three pairs of endings. The values are those of the pair with the highest work of separation less the cost of its two cuts, which is the potential's less what the bare slabs gain in DFT. Band edges are those of the unstrained bulk crystals in HSE06, plus any spin–orbit shift from r²SCAN in VASP, lined up by the atoms' potentials in each slab's middle, and followed to the interface along any field there.", "check_against_measurements": {"summary": "The barriers were compared with published measurements on 249 pairs, whatever face was measured and with a pair's two barriers related by its measured gap, and were 0.45 eV off for electrons and 0.53 for holes (root mean square), with the largest misses on wide gaps. Their differences between two substrates under one metal beat predicting none, though for electrons only narrowly without the gaps of over 5 eV, but those between two metals on one substrate didn't: they were 0.44 eV off against 0.38, though 70% of those measured at 0.2 eV or more had the right sign. The works were compared with those of 62 pairs, mostly from liquid drops on ceramics or glass and then raised by 28% (the median by which the solid metals' calculated surface energies exceed their liquids' measured surface tensions), and were 0.76 J/m² too high on average, most of all on nitrides, SiC and diamond, and their differences were worse than predicting none (1.04 against 0.54 J/m²). The dipole is unchecked. Where two metals' barriers were calculated to differ by 0.65 eV or more, the measured difference was typically a third of that, so a ranking of metals is the calculation's, and may not hold in real contacts. The 25 electron barriers that were calculated at 0.6 eV or less, with 1.5 eV or more for holes, were 0.5 eV too low on average. About a fifth of the library was added after this comparison: most of its magnets, ordered alloys and semimetals, every crystal of over 24 atoms, and those with Pr, Nd or a noble gas. Eleven electron barriers with those metals, seven of them Cr's, were then 0.77 eV off, or 0.43 without Cr on BN, which was 2.2 eV too low. Three more were stopped unfinished.", "properties": {"electron barrier": {"bar": "missed, with an error in a change of substrate of 0.63 eV, against a bar of 0.40 and 1.31 for predicting no change", "least_change_taken_as_resolved": "0.65 eV"}, "hole barrier": {"bar": "missed, with an error in a change of substrate of 0.80 eV, against a bar of 0.40 and 1.71 for predicting no change", "least_change_taken_as_resolved": "0.8 eV"}}, "failed": {"a barrier's change between two metals on one substrate": "an error of 0.44 eV, against a bar of 0.40 and 0.38 for predicting no change", "work of separation": "an error in a change of 1.04 J/m², against a bar of 0.45 and 0.54 for predicting no change"}}, "known_limit": "Against measurements of liquid metals on crystals with a gap, this method's works of separation did worse than predicting no change. They are those of ideal, clean faces, and can be many times the measured ones, above all on diamond, SiC and nitrides. Our DFT code often warns that a k-mesh, which is shifted off Γ, lacks the crystal's symmetry. For 107 bulk crystals with that warning, the HSE06 gaps were within 0.1 eV of VASP's. Its effect on the slabs is untested.", "warnings": ["Nothing tests how far the two crystals would react in time, or whether this interface could be grown. Other faces, endings or oxygen contents can give very different values."], "substrate": {"formula": "MoS2", "space_group": "R3m", "lattice_lengths_A": [3.178, 3.178, 18.608], "face": "(0001)", "cells_in_the_ending": 1, "outer_planes_before_relaxing": "S, Mo at 1.6 Å", "on_the_relaxed_bare_face": "each element's outermost atom lies at a depth of 0.0 Å for S and 1.6 Å for Mo", "hse06_gap_eV": 1.41, "r2scan_rvv10_gap_without_spin_orbit_coupling_eV": 1.02, "spin_orbit_coupling_included": true, "bare_ionisation_energy_eV": 5.74, "bare_electron_affinity_eV": 4.33}, "film": {"formula": "Tl", "space_group": "P6_3/mmc", "lattice_lengths_A": [3.499, 3.499, 5.533], "face": "(0001)", "cells_in_the_ending": 1, "outer_planes_before_relaxing": "Tl, Tl at 2.8 Å", "note": "The lattice lengths are the unstrained crystal's, and the bare levels the strained film's.", "bare_work_function_eV": 3.58}, "fit": "3 cells of Tl(0001) on 4 of MoS₂(0001), with [01-10] along [1-210], in 35.0 Å² and 63 atoms; the film is strained by +4.9% and +4.9% in the plane and −5.3% along its normal", "values": {"electron_barrier_eV": 0.33, "hole_barrier_eV": 1.08, "work_of_separation_J_per_m2": 0.52, "shortest_distance_across_A": 3.14, "interface_dipole_eV": -1.08}, "standard_errors": {}, "definitions": {"electron_barrier_eV": "The substrate's conduction edge less the Fermi level.", "hole_barrier_eV": "The Fermi level less the substrate's valence edge.", "work_of_separation_J_per_m2": "The energy to part the interface into two relaxed slabs, with the film still strained.", "shortest_distance_across_A": "The shortest distance between an atom of the substrate and one of the film.", "interface_dipole_eV": "How far joining raises the film's levels against the substrate's, from where a common vacuum level puts them."}, "search": ["the learned potential PET-MAD, with D3's dispersion, relaxed 32 placings, and has a work of separation of 0.60 J/m² for this one", "MoS₂ ends, before relaxing and in one cell of its face, in S, Mo at 1.6 Å", "Tl ends, before relaxing and in one cell of its face, in Tl, Tl at 2.8 Å"], "other_endings": [], "bonding": "shortest distance across 3.14 Å (Tl–S, the film's atom first); contacts within 1.17 times their covalent radii and 0.7 Å of both atoms' shortest: none", "structure": {"cell_A": [[6.355, 0.0, 0.0], [-3.178, 5.504, 0.0], [0.0, 0.0, 50.4]], "symbols": "S Mo S S Mo S S Mo S S Mo S S Mo S S Mo S S Mo S S Mo S S Mo S S Mo S S Mo S S Mo S S Mo S S Mo S S Mo S S Mo S Tl Tl Tl Tl Tl Tl Tl Tl Tl Tl Tl Tl Tl Tl Tl", "substrate_atoms": 48, "positions_from_the_learned_potential_A": [[1.59, 0.93, 7.59], [1.59, 2.76, 9.14], [1.59, 0.93, 10.7], [-0.0, 0.0, 13.73], [-0.0, 1.83, 15.29], [0.0, 0.0, 16.84], [-0.0, 1.83, 19.94], [1.59, 0.92, 21.49], [0.0, 1.83, 23.05], [1.59, 0.91, 26.06], [1.59, 2.74, 27.62], [1.59, 0.91, 29.17], [-0.0, 3.68, 7.59], [3.18, 0.01, 9.14], [-0.0, 3.68, 10.7], [4.77, 2.75, 13.73], [-1.59, 4.59, 15.29], [-1.59, 2.75, 16.84], [-1.59, 4.59, 19.94], [-0.0, 3.67, 21.49], [-1.59, 4.59, 23.05], [0.0, 3.66, 26.06], [0.0, 5.49, 27.62], [0.01, 3.66, 29.17], [4.76, 0.93, 7.59], [-1.59, 2.76, 9.14], [4.76, 0.93, 10.7], [3.18, 0.0, 13.73], [3.18, 1.83, 15.29], [3.18, 0.0, 16.84], [3.18, 1.83, 19.94], [4.77, 0.92, 21.49], [3.18, 1.83, 23.05], [4.77, 0.91, 26.06], [-1.58, 2.74, 27.62], [4.77, 0.91, 29.17], [3.18, 3.68, 7.59], [-0.0, 0.01, 9.14], [3.18, 3.68, 10.7], [1.59, 2.75, 13.73], [1.59, 4.59, 15.29], [1.59, 2.75, 16.84], [1.59, 4.59, 19.94], [3.18, 3.67, 21.49], [1.59, 4.59, 23.05], [3.18, 3.66, 26.06], [3.18, 5.5, 27.62], [3.18, 3.66, 29.16], [-0.01, 1.9, 42.81], [1.05, 0.06, 40.14], [-0.01, 1.9, 37.55], [1.08, 0.1, 34.94], [-0.06, 1.85, 32.18], [3.17, 3.73, 42.81], [4.23, 1.9, 40.14], [3.17, 3.74, 37.55], [4.25, 1.89, 34.96], [3.12, 3.67, 32.32], [3.17, 0.07, 42.81], [1.05, 3.73, 40.14], [3.17, 0.07, 37.55], [1.03, 3.76, 34.96], [3.13, 0.02, 32.14]], "relaxed_positions_A": [[1.59, 0.93, 7.59], [1.59, 2.76, 9.14], [1.59, 0.93, 10.7], [0.0, 0.0, 13.73], [0.0, 1.83, 15.29], [0.0, 0.0, 16.84], [0.0, 1.83, 19.94], [1.59, 0.92, 21.49], [0.0, 1.83, 23.05], [1.59, 0.91, 26.11], [1.59, 2.74, 27.66], [1.59, 0.91, 29.23], [-0.0, 3.68, 7.59], [3.18, 0.01, 9.14], [-0.0, 3.68, 10.7], [4.77, 2.75, 13.73], [-1.59, 4.59, 15.29], [-1.59, 2.75, 16.84], [-1.59, 4.59, 19.94], [0.0, 3.67, 21.49], [-1.59, 4.59, 23.05], [0.0, 3.66, 26.11], [0.0, 5.5, 27.66], [0.0, 3.66, 29.23], [4.76, 0.93, 7.59], [-1.59, 2.76, 9.14], [4.76, 0.93, 10.7], [3.18, 0.0, 13.73], [3.18, 1.83, 15.29], [3.18, 0.0, 16.84], [3.18, 1.83, 19.94], [4.77, 0.92, 21.49], [3.18, 1.83, 23.05], [4.77, 0.91, 26.11], [-1.59, 2.74, 27.66], [4.77, 0.91, 29.23], [3.18, 3.68, 7.59], [-0.0, 0.01, 9.14], [3.18, 3.68, 10.7], [1.59, 2.75, 13.73], [1.59, 4.59, 15.29], [1.59, 2.75, 16.84], [1.59, 4.59, 19.94], [3.18, 3.67, 21.49], [1.59, 4.59, 23.05], [3.18, 3.66, 26.11], [3.18, 5.5, 27.66], [3.18, 3.66, 29.21], [-0.05, 1.85, 42.68], [1.01, 0.01, 40.01], [-0.05, 1.85, 37.42], [1.07, 0.11, 34.89], [-0.03, 1.87, 32.19], [3.13, 3.68, 42.68], [4.19, 1.85, 40.01], [3.13, 3.68, 37.42], [4.25, 1.89, 34.89], [3.14, 3.7, 32.35], [3.13, 0.01, 42.68], [1.01, 3.68, 40.01], [3.13, 0.01, 37.42], [1.02, 3.75, 34.89], [3.13, 0.04, 32.19]], "largest_force_eV_per_A": 0.011}, "run_times": ["structure search with the learned potential PET-MAD and D3 (63 atoms): 102 s on 16 vCPUs (AMD EPYC).", "r²SCAN+rVV10 potentials and edges of a bulk crystal in our DFT code (3 atoms): 9 s on 16 vCPUs (AMD EPYC).", "HSE06 band edges of a bulk crystal in our DFT code (3 atoms): 17 s on 16 vCPUs (AMD EPYC).", "r²SCAN+rVV10 relaxation of a slab in our DFT code, 3 runs (15 to 63 atoms): 29 to 182 s each on 16 vCPUs (Intel Xeon).", "r²SCAN+rVV10 single point of a slab in our DFT code, 3 runs (15 to 63 atoms): 11 to 68 s each on 16 vCPUs (AMD EPYC)."]}